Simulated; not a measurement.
{"formula": "Mn2Pd9Ga", "space_group": "P4/mmm", "property": "plasma frequency and Fermi velocity", "method": {"name": "r²SCAN", "program": "The DFT code and BoltzTraP2 26.3.1", "known_error": "In our tests on 28 metals, its plasma frequencies missed the measured ones by 13% in the median and were mostly too high, most of all in the magnets Fe and FeSn, at 1.7 and 2.6 times the measured."}, "notes": ["BoltzTraP2 interpolated the bands from 5066 irreducible k-points. The sums over the Fermi surface are at 300 K, without spin–orbit coupling. The plasma frequency is Drude's, unscreened. All electrons are taken to have one mean free path λ, which isn't calculated. Correlations that make electrons heavier are left out.", "These are the figures of the magnetic order that is given, and can change much with that order.", "The remaining notes are on the crystal's structure and ground state.", "r²SCAN can give a metal moments that are too large, or that the real one lacks, and can choose the wrong order."], "caution": "The crystal's structure or ground state is in some doubt; see the notes after the results.", "values": {"plasma_frequency_eV": 4.17, "rms_fermi_velocity_1e5_m_per_s": 3.51, "resistivity_times_mean_free_path_1e-16_ohm_m2": 12.0, "lowest_plasma_frequency_eV": 3.7, "highest_plasma_frequency_eV": 4.38, "resistivity_times_mean_free_path_along_best_axis_1e-16_ohm_m2": 11.0, "resistivity_times_mean_free_path_along_worst_axis_1e-16_ohm_m2": 14.7, "spin_polarisation_of_current_percent": 7}, "structure": {"cell": {"a": 3.908, "c": 11.605}, "sites": [["Mn", "2g", 0, 0, 0.3316], ["Pd", "1c", 0.5, 0.5, 0], ["Pd", "2e", 0, 0.5, 0.5], ["Pd", "2h", 0.5, 0.5, 0.3328], ["Pd", "4i", 0, 0.5, 0.1645], ["Ga", "1a", 0, 0, 0]], "relaxed_in": "r²SCAN", "starting_structure": "a guess, made by putting other elements into a known structure and scaling its cell"}, "ground_state": {"method": "r²SCAN", "program": "dft", "energy_above_hull_meV_per_atom": 19, "magnetic_order": "ferromagnetic", "kind_of_order_is_decided_in_this_method": false}, "notes_on_the_results": {"notes": ["The plasma frequency is 4.38 eV in the ab plane and 3.70 along c, with a root mean square of 4.17.", "The resistivity times λ is 11.0 × 10⁻¹⁶ Ω m² in the ab plane and 14.7 along c, with a harmonic mean of 12.0.", "The mean plasma frequency is 3.04 eV for the majority spin and 2.85 eV for the minority spin, which add in squares. In these sums the two spins have 0.28 and 0.52 states per eV and atom, with root-mean-square velocities of 4.36 and 2.96 × 10⁵ m/s. With one relaxation time, the current's spin polarisation is 7%, in favour of the majority spin.", "The remaining notes are on the crystal's structure and ground state.", "The magnetic order is undecided, since the lowest states are too close to rank with confidence."]}, "run_times": {"this_property": ["r²SCAN single point with band energies, 32 runs (12 atoms, 648 k-points, spin-polarised): from 16 s (bands at 56 k-points) to 1.8 min (bands at 320 k-points) on 16 vCPUs, summing to 26 min.", "BoltzTraP2, band interpolation and Boltzmann transport, 5 runs (12 atoms): from 11 s (22 bands, 56 irreducible k-points) to 39 s (21 bands, 1,836 irreducible k-points) on 4 vCPUs, summing to 96 s.", "BoltzTraP2, band interpolation and Boltzmann transport (12 atoms, 22 bands, 5,066 irreducible k-points): 2.3 min on 32 vCPUs (AMD EPYC).", "Together these used 8.3 vCPU-hours."]}}